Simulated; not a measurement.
{"series": "Local modes of As_C–C_i in diamond, by charge", "what_changes": "the charge", "about": "These values are gathered from the members' own records, and the series may have further members that aren't given here. A pair of members is compared in the methods that have both. The methods disagree on it if two put it in opposite orders, each by more than any stated margin, and it's otherwise too close to tell if one is within that margin. Signs are counted likewise. A percentage is null where the mean size is within the margin. Agreement between methods doesn't show that they're right.", "quantities": [{"quantity": "the harmonic wavenumber of the highest local vibrational mode of the defect's light atoms and their neighbours, in cm⁻¹", "methods_and_checks": ["Plane-wave PAW DFT in VASP, by finite displacements, in cells of 64 to 224 sites. Each method relaxes the defect itself, on one fixed lattice. A mode counts as local only outside the host's phonon bands, so a defect with none may still vibrate faster than one whose mode lies in a gap between them. Another method's value is for the mode that is highest in r²SCAN, though it may not be that method's own highest. It's r²SCAN's value times their ratio, which may be from a smaller cell or fewer k-points. A small v is a vacancy. For modes of heavier atoms, r²SCAN passed a check against 45 measured lines in semiconductors, with none in an oxide. It found no mode for one. Its harmonic values of the rest were 2.0% off on average and 9% at worst, and its changes between defects in one host were 8% off, with the right sign in 269 of the 270 that were over 3%. HSE06 was about 2% off, and PBEsol and RPBE 3 to 4% too low."], "members": [{"member": "-1", "note": "In r²SCAN it lies 47% above the host's phonon bands. The light atom with the largest share is C (37%), which is nearest to C at 1.29 Å and C at 1.33 Å.", "r²SCAN": 1986.0, "HSE06": 2010.0, "PBEsol": 1957.0, "RPBE": 1963.0}, {"member": "0", "note": "In r²SCAN it lies 37% above the host's phonon bands. The light atom with the largest share is C (38%), which is nearest to C at 1.33 Å and C at 1.44 Å. Its name may not fit its structure.", "r²SCAN": 1850.0, "HSE06": 1859.0, "PBEsol": 1816.0, "RPBE": 1823.0}, {"member": "+2", "note": "In r²SCAN it lies 38% above the host's phonon bands. The light atom with the largest share is C (51%), which is nearest to C at 1.30 Å and C at 1.35 Å.", "r²SCAN": 1865.0, "HSE06": 1870.0, "PBEsol": 1828.0, "RPBE": 1835.0}], "agreement": {"margin": 10.0, "all methods": {"on_each_member's_sign": {"agree": 3, "disagree": 0}, "on_each_pair's_order": {"agree": 3, "disagree": 0}}, "HSE06 against r²SCAN": {"on_each_member's_sign": {"agree": 3, "disagree": 0}, "on_each_pair's_order": {"agree": 3, "disagree": 0}, "mean_difference": 12.7, "mean_absolute_difference_as_percent_of_the_mean_size": 0.7, "mean_absolute_difference_in_changes_between_members_as_percent_of_their_mean_size": 14.0}, "PBEsol against r²SCAN": {"on_each_member's_sign": {"agree": 3, "disagree": 0}, "on_each_pair's_order": {"agree": 3, "disagree": 0}, "mean_difference": -33.3, "mean_absolute_difference_as_percent_of_the_mean_size": 1.8, "mean_absolute_difference_in_changes_between_members_as_percent_of_their_mean_size": 5.9}, "RPBE against r²SCAN": {"on_each_member's_sign": {"agree": 3, "disagree": 0}, "on_each_pair's_order": {"agree": 3, "disagree": 0}, "mean_difference": -26.7, "mean_absolute_difference_as_percent_of_the_mean_size": 1.4, "mean_absolute_difference_in_changes_between_members_as_percent_of_their_mean_size": 5.1}}}]}